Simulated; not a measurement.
{"title": "Ordered monolayers of R–SH (R = dodecyl) on bare tetragonal SrTiO₃(001), SrO-ended", "method": "Plane-wave PAW DFT in VASP 6.6.1, at 0 K with no vibrations. rev-vdW-DF2 relaxed the structures, and r²SCAN+rVV10, optB88-vdW and BEEF-vdW are single points on those. The three vdW-DFs use VASP's recommended PAW datasets at 500 eV, and r²SCAN+rVV10 harder ones at 600 eV. The single points have real-space projectors, a dipole correction and on a metal a finer mesh of k-points than the relaxations. Smearing is Gaussian, of 0.15 eV on a metal and otherwise 0.03, and energies are extrapolated to none. At each density, rigid molecules with extended chains were packed from random starts, the learned potential PET-MAD-S with D3 relaxed and varied the best of those, and DFT relaxed the lowest few. The free molecule is the lowest of up to four conformers, with its chain extended. A second search on the potential began from the lowest arrangements of the heads and their protons that it had found with ethyl tails.", "known_errors": "This kind of calculation missed our marks against measured monolayers, each of which was compared at its measured density, or else at the one with the lowest energy per molecule. For 33 layers the change of work function was off by 0.5 to 0.6 eV (69 to 87%, by the functional), mostly too negative, which is about as poor as guessing one value. Only 8 of those were measured from a clean face, and there rev-vdW-DF2 was off by 0.4 eV (56%). The tilts of 22 were off by 23° (109%), mostly too large. The thicknesses of 13 were off by 18%, and the densities of 18 by 19%, both mostly too small. The energies are unchecked. A second, harder search of 55 random layers found a packing over 0.1 eV lower for 3 of them, by up to 0.3 eV (16%). It moved their changes of work function, which depend strongly on the packing, by about 0.14 eV (12%) on average, and by up to 1.6 eV. Finer k-points moved 16 layers' energies by at most 0.02 eV (0.3% on average). The layer is a perfect crystal with at most three molecules in its cell, on a flat face. So small a cell can space the heads unevenly, which overstates a layer's crowding. A real layer has disordered chains, domains and pinholes, and may rebuild the face, as thiolates do on Cu, Ag and Au by binding adatoms. The search started from the stated form of the head, with acidic protons free to move, so another form may be lower. No barrier to forming the layer, or to its falling apart, was calculated. The energies leave out the entropy that a gas loses on binding, and any solvent, so they don't by themselves say which density forms. ", "face": {"name": "bare tetragonal SrTiO₃(001), SrO-ended", "made": "The slab was cut from the bulk crystal, with 5 planes, of which the lowest 2 are held. Its back is bare and relaxed. It keeps the lattice constants of r²SCAN+rVV10, and was relaxed again in each layer's own cell.", "caveat": "This slab is the plain cut of the crystal's low-temperature form, and leaves out any reconstruction of the real face.", "known_error": "This slab is thin: with four more planes, one layer's change of work function grew by 0.29 eV (12%), and the energy moved by at most 0.05 eV (4%). "}, "molecule": {"formula": "C₁₂H₂₆S", "smiles": "SCCCCCCCCCCCC", "R": "dodecyl"}, "equation": "R–SH → RS* + H*", "notation": "* marks what is on the face, and a negative energy is downhill from the clean face and the gas. The H* is on one of the face's anions. A tilt is from the face's normal, and the thickness runs from the clean face's highest atom to each molecule's highest, both other than H, and is averaged over the cell's molecules. The change of work function is that of the vacuum level over the face, against that under the slab. It leaves out band bending.", "layers": [{"molecules_per_nm²": 4.95, "area_per_molecule_Å²": 20.2, "molecules_in_the_cell": 3, "k_points": "3×2", "energy_of_the_equation_per_molecule_eV": {"rev-vdW-DF2": -2.08, "r²SCAN+rVV10": -2.22, "optB88-vdW": -2.56, "BEEF-vdW": -1.7}, "energy_per_area_in_rev-vdW-DF2_eV_per_nm²": -10.3, "change_of_work_function_eV": {"rev-vdW-DF2": 1.92, "r²SCAN+rVV10": 2.07, "optB88-vdW": 1.96, "BEEF-vdW": 2.04}, "tilt_of_each_tail_degrees": [31, 31, 31], "thickness_Å": 15.8, "gauche_bonds_within_the_cell's_tails": 0, "each_molecule's_bonds_to_the_face_Å": ["S–Sr 2.98, S–Sr 3.09", "S–Sr 3.03, S–Sr 3.20", "S–Sr 3.10, S–Sr 3.20"], "packings_relaxed_with_the_potential": 479, "DFT's_other_packings_above_it_eV_per_molecule": [0.07, 0.08, 0.15, 0.16], "notes_on_the_results": {"doubts": ["Protons moved as it relaxed. In each cell the molecules have given 2 to the face, where by the equation they give 3. The values are of the relaxed structure."]}}, {"molecules_per_nm²": 3.3, "area_per_molecule_Å²": 30.3, "molecules_in_the_cell": 1, "k_points": "3×3", "energy_of_the_equation_per_molecule_eV": {"rev-vdW-DF2": -2.22, "r²SCAN+rVV10": -2.39, "optB88-vdW": -2.67, "BEEF-vdW": -1.91}, "energy_per_area_in_rev-vdW-DF2_eV_per_nm²": -7.3, "change_of_work_function_eV": {"rev-vdW-DF2": 2.4, "r²SCAN+rVV10": 2.58, "optB88-vdW": 2.44, "BEEF-vdW": 2.52}, "tilt_of_each_tail_degrees": [55], "thickness_Å": 11.3, "gauche_bonds_within_the_cell's_tails": 0, "each_molecule's_bonds_to_the_face_Å": ["S–Sr 2.99, S–Sr 3.02"], "packings_relaxed_with_the_potential": 181, "DFT's_other_packings_above_it_eV_per_molecule": [0.05, 0.07]}], "between_the_densities": {"molecules_per_nm²_with_the_lowest_energy_per_molecule": {"rev-vdW-DF2": 3.3, "r²SCAN+rVV10": 3.3, "optB88-vdW": 3.3, "BEEF-vdW": 3.3}, "one_density_is_within_0.05_eV_of_the_lowest_in_every_method": true, "energy_of_each_added_molecule_eV": {"from 3.30 to 4.95 per nm²": {"rev-vdW-DF2": -1.8, "r²SCAN+rVV10": -1.9, "optB88-vdW": -2.3, "BEEF-vdW": -1.3}}, "note": "An added molecule's energy is a small difference between two layers, which magnifies their errors several times."}, "structure_of_one_layer": {"molecules_per_nm²": 4.95, "cell_Å": [[5.502, 0.0, 0.0], [0.0, 11.005, 0.0], [0.0, 0.0, 42.0]], "atoms_Å": ["Sr 2.75 0.00 1.19 held", "Sr 5.50 2.75 1.19 held", "O 5.50 0.00 1.00 held", "O 2.75 2.75 1.00 held", "Ti 2.75 2.75 2.92 held", "Ti 5.50 0.00 2.92 held", "O 1.31 1.44 2.95 held", "O 4.19 4.06 2.96 held", "O 4.06 1.31 2.96 held", "O 1.44 4.19 2.95 held", "Sr 5.50 2.81 4.96", "Sr 2.75 -0.06 4.97", "O 2.79 2.77 4.97", "O -0.03 -0.01 4.97", "Ti 5.49 0.00 6.85", "Ti 2.74 2.77 6.86", "O 3.96 4.24 7.07", "O 1.51 1.24 6.88", "O 1.24 3.97 6.92", "O 4.26 1.52 6.97", "Sr 2.68 -0.02 8.83", "Sr 5.53 2.79 8.82", "O 5.68 0.19 8.99", "O 2.54 2.56 9.00", "Sr 2.75 5.50 1.19 held", "Sr 5.50 8.26 1.19 held", "O 5.50 5.50 1.00 held", "O 2.75 8.25 1.00 held", "Ti 2.75 8.26 2.92 held", "Ti 5.50 5.50 2.92 held", "O 1.31 6.94 2.95 held", "O 4.19 9.57 2.96 held", "O 4.06 6.82 2.96 held", "O 1.44 9.69 2.95 held", "Sr 5.51 8.20 4.98", "Sr 2.77 5.54 4.97", "O 2.77 8.32 4.93", "O -0.04 5.45 4.92", "Ti 5.51 5.53 7.01", "Ti 2.73 8.23 7.00", "O 4.01 9.80 7.03", "O 1.52 6.74 6.82", "O 1.22 9.51 6.97", "O 4.27 7.02 6.90", "Sr 2.74 5.59 8.97", "Sr 5.44 8.22 8.93", "O 5.61 5.60 8.84", "O 2.71 8.17 8.86", "S 4.17 3.99 11.19", "C 2.96 3.17 12.33", "C 2.90 3.89 13.67", "C 4.15 3.71 14.53", "C 4.14 4.62 15.76", "C 5.31 4.40 16.72", "C 5.28 5.34 17.92", "C 6.43 5.12 18.90", "C 6.39 6.06 20.10", "C 7.53 5.85 21.08", "C 7.48 6.76 22.30", "C 8.61 6.50 23.30", "C 8.56 7.41 24.53", "H 3.24 2.11 12.46", "H 1.96 3.19 11.86", "H 2.02 3.53 14.23", "H 2.74 4.97 13.48", "H 4.23 2.65 14.84", "H 5.05 3.93 13.92", "H 4.13 5.67 15.43", "H 3.19 4.47 16.32", "H 5.31 3.35 17.07", "H 6.26 4.53 16.17", "H 4.32 5.21 18.46", "H 5.30 6.38 17.57", "H 7.40 5.25 18.37", "H 6.42 4.07 19.26", "H 6.40 7.11 19.75", "H 5.42 5.93 20.63", "H 8.50 5.99 20.56", "H 7.53 4.79 21.42", "H 6.50 6.64 22.82", "H 7.52 7.82 21.97", "H 9.58 6.62 22.79", "H 8.56 5.44 23.62", "H 7.61 7.28 25.07", "H 8.64 8.47 24.24", "H 9.38 7.18 25.23", "S -1.38 9.93 11.29", "C -0.12 10.88 12.25", "C -0.30 10.82 13.76", "C 0.86 11.53 14.47", "C 0.77 11.51 16.00", "C 1.95 12.22 16.67", "C 1.89 12.22 18.19", "C 3.08 12.94 18.84", "C 3.03 12.96 20.37", "C 4.21 13.69 21.00", "C 4.17 13.72 22.52", "C 5.36 14.47 23.14", "C 5.30 14.56 24.66", "H -0.15 11.94 11.92", "H 0.88 10.49 11.98", "H -0.34 9.76 14.09", "H -1.26 11.27 14.04", "H 1.81 11.07 14.15", "H 0.90 12.58 14.12", "H -0.17 11.99 16.32", "H 0.71 10.46 16.36", "H 2.90 11.73 16.34", "H 2.01 13.26 16.30", "H 1.84 11.18 18.57", "H 0.95 12.71 18.52", "H 3.12 13.98 18.46", "H 4.02 12.46 18.51", "H 2.09 13.44 20.69", "H 2.99 11.92 20.75", "H 4.25 14.73 20.61", "H 5.16 13.21 20.67", "H 4.14 12.69 22.92", "H 3.23 14.20 22.86", "H 5.40 15.49 22.71", "H 6.30 13.97 22.83", "H 5.28 13.55 25.12", "H 4.40 15.10 24.99", "H 6.18 15.09 25.07", "S 1.51 7.24 11.41", "C 1.00 7.18 13.17", "C 2.12 7.75 14.03", "C 1.87 7.71 15.54", "C 3.01 8.41 16.28", "C 2.91 8.40 17.80", "C 4.09 9.12 18.46", "C 4.03 9.13 19.99", "C 5.21 9.86 20.63", "C 5.15 9.87 22.15", "C 6.33 10.60 22.80", "C 6.26 10.64 24.33", "C 7.46 11.35 24.96", "H 0.79 6.12 13.40", "H 0.06 7.75 13.27", "H 2.30 8.80 13.72", "H 3.06 7.21 13.81", "H 0.91 8.21 15.78", "H 1.78 6.66 15.88", "H 3.97 7.94 15.98", "H 3.08 9.46 15.92", "H 1.96 8.87 18.11", "H 2.88 7.35 18.16", "H 4.13 10.17 18.09", "H 5.03 8.65 18.13", "H 4.00 8.08 20.36", "H 3.08 9.60 20.32", "H 6.16 9.38 20.30", "H 5.25 10.89 20.25", "H 5.11 8.83 22.53", "H 4.21 10.35 22.48", "H 6.39 11.63 22.41", "H 7.28 10.11 22.49", "H 6.20 9.60 24.71", "H 5.32 11.14 24.63", "H 7.53 12.39 24.60", "H 8.40 10.85 24.70", "H 7.38 11.38 26.06", "H 3.05 2.98 9.76", "H 2.45 8.23 11.54", "H 5.18 -0.21 9.77"]}, "run_times": ["rev-vdW-DF2 relaxation of a molecule in VASP, with the learned potential PET-MAD-S choosing the steps, 2 runs (39 atoms): 254 to 431 s each on 32 vCPUs (AMD EPYC).", "single points of a molecule in VASP, in rev-vdW-DF2, optB88-vdW, BEEF-vdW (39 atoms): 370 s on 32 vCPUs (AMD EPYC).", "single points of a molecule in VASP, in r²SCAN+rVV10 (39 atoms): 375 s on 32 vCPUs (AMD EPYC).", "search over packings with the learned potential PET-MAD-S and D3, 6 runs (75 to 165 atoms): 544 to 1,524 s each on 32 vCPUs (AMD EPYC, Intel Xeon).", "rev-vdW-DF2 relaxation in VASP, with the learned potential PET-MAD-S choosing the steps, 8 runs (63 to 165 atoms): 292 to 1,517 s each on 32 vCPUs (AMD EPYC, Intel Xeon).", "rev-vdW-DF2 relaxation in VASP, with the learned potential PET-MAD-S choosing the steps, 4 runs (24 to 48 atoms): 378 to 1,234 s each on 16 vCPUs (AMD EPYC, Intel Xeon).", "single points in VASP, in rev-vdW-DF2, optB88-vdW, BEEF-vdW, 2 runs (63 to 165 atoms): 364 to 770 s each on 32 vCPUs (AMD EPYC, Intel Xeon).", "single points in VASP, in r²SCAN+rVV10, 4 runs (24 to 165 atoms): 403 to 1,731 s each on 32 vCPUs (AMD EPYC).", "single points in VASP, in rev-vdW-DF2, with spin, 2 runs (63 to 165 atoms): 325 to 828 s each on 32 vCPUs (AMD EPYC, Intel Xeon).", "single points in VASP, in rev-vdW-DF2, optB88-vdW, BEEF-vdW, 2 runs (24 to 48 atoms): 655 to 1,416 s each on 16 vCPUs (AMD EPYC).", "search over packings with the learned potential PET-MAD-S and D3, 6 runs (33 to 63 atoms): 131 to 353 s each on 16 vCPUs (AMD EPYC, Intel Xeon)."]}